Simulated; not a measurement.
{"material": "Fm-3m YSe(100) on Fm-3m NiO(100)", "family": "metals on semiconductors and insulators", "design": {"substrate": "NiO", "film": "YSe", "fit": 1}, "method": "One abrupt interface between two stoichiometric slabs in vacuum, at 0 K, with the film strained to the substrate. Indices are on the axes of each space group's standard setting. Each crystal was relaxed beforehand in r²SCAN+rVV10 in VASP. The learned potential PET-MAD ranked its faces and endings, and with D3 chose the arrangement, and but for magnetic metals and some other magnets set the film's thinning and inner displacements and each slab's far face, which DFT holds as they are. r²SCAN+rVV10 in our DFT code (PAW, 480 eV, dipole correction) relaxed up to 6 Å on each side of the interface, and the same atoms of each slab alone, for up to three pairs of endings. The values are those of the pair with the highest work of separation less the cost of its two cuts, which is the potential's less what the bare slabs gain in DFT. Band edges are those of the unstrained bulk crystals in HSE06, plus any spin–orbit shift from r²SCAN in VASP, lined up by the atoms' potentials in each slab's middle, and followed to the interface along any field there.", "check_against_measurements": {"summary": "The barriers were compared with published measurements on 249 pairs, whatever face was measured and with a pair's two barriers related by its measured gap, and were 0.45 eV off for electrons and 0.53 for holes (root mean square), with the largest misses on wide gaps. Their differences between two substrates under one metal beat predicting none, though for electrons only narrowly without the gaps of over 5 eV, but those between two metals on one substrate didn't: they were 0.44 eV off against 0.38, though 70% of those measured at 0.2 eV or more had the right sign. The works were compared with those of 62 pairs, mostly from liquid drops on ceramics or glass and then raised by 28% (the median by which the solid metals' calculated surface energies exceed their liquids' measured surface tensions), and were 0.76 J/m² too high on average, most of all on nitrides, SiC and diamond, and their differences were worse than predicting none (1.04 against 0.54 J/m²). The dipole is unchecked. Where two metals' barriers were calculated to differ by 0.65 eV or more, the measured difference was typically a third of that, so a ranking of metals is the calculation's, and may not hold in real contacts. The 25 electron barriers that were calculated at 0.6 eV or less, with 1.5 eV or more for holes, were 0.5 eV too low on average. About a fifth of the library was added after this comparison: most of its magnets, ordered alloys and semimetals, every crystal of over 24 atoms, and those with Pr, Nd or a noble gas. Eleven electron barriers with those metals, seven of them Cr's, were then 0.77 eV off, or 0.43 without Cr on BN, which was 2.2 eV too low. Three more were stopped unfinished.", "properties": {"electron barrier": {"bar": "missed, with an error in a change of substrate of 0.63 eV, against a bar of 0.40 and 1.31 for predicting no change", "least_change_taken_as_resolved": "0.65 eV"}, "hole barrier": {"bar": "missed, with an error in a change of substrate of 0.80 eV, against a bar of 0.40 and 1.71 for predicting no change", "least_change_taken_as_resolved": "0.8 eV"}}, "failed": {"a barrier's change between two metals on one substrate": "an error of 0.44 eV, against a bar of 0.40 and 0.38 for predicting no change", "work of separation": "an error in a change of 1.04 J/m², against a bar of 0.45 and 0.54 for predicting no change"}}, "known_limit": "Against measurements of liquid metals on crystals with a gap, this method's works of separation did worse than predicting no change. They are those of ideal, clean faces, and can be many times the measured ones, above all on diamond, SiC and nitrides. Our DFT code often warns that a k-mesh, which is shifted off Γ, lacks the crystal's symmetry. For 107 bulk crystals with that warning, the HSE06 gaps were within 0.1 eV of VASP's. Its effect on the slabs is untested.", "warnings": ["HSE06 can miss a magnet's gap by over 1 eV. It makes those of iron(III)'s and chromium(III)'s oxides too wide, and those of manganese(II)'s compounds too narrow.", "Nothing tests how far the two crystals would react in time, or whether this interface could be grown. Other faces, endings or oxygen contents can give very different values."], "substrate": {"formula": "NiO", "space_group": "Fm-3m", "lattice_lengths_A": [4.149, 4.149, 4.149], "face": "(100)", "cells_in_the_ending": 1, "outer_planes_before_relaxing": "Ni₂O₂, Ni₂O₂ at 2.1 Å", "on_the_relaxed_bare_face": "each element's outermost atom lies at a depth of 0.0 Å for O and 0.0 Å for Ni", "space_group_note": "The group is that without the spins. The cell was relaxed in a magnetic order of lower symmetry.", "hse06_gap_eV": 4.63, "r2scan_rvv10_gap_without_spin_orbit_coupling_eV": 2.4, "spin_orbit_coupling_included": false, "bare_ionisation_energy_eV": 6.06, "bare_electron_affinity_eV": 1.43}, "film": {"formula": "YSe", "space_group": "Fm-3m", "lattice_lengths_A": [5.742, 5.742, 5.742], "face": "(100)", "cells_in_the_ending": 1, "outer_planes_before_relaxing": "YSe, YSe at 2.9 Å", "on_the_relaxed_bare_face": "each element's outermost atom lies at a depth of 0.0 Å for Se and 0.4 Å for Y", "note": "The lattice lengths are the unstrained crystal's, and the bare levels the strained film's.", "bare_work_function_eV": 2.59}, "fit": "2 cells of YSe(100) on 2 of NiO(100), with [010] along [01-1], in 34.4 Å² and 92 atoms; the film is strained by +2.3% and +2.1% in the plane and −0.4% along its normal", "values": {"electron_barrier_eV": 2.43, "hole_barrier_eV": 2.19, "work_of_separation_J_per_m2": 1.73, "shortest_distance_across_A": 2.17, "interface_dipole_eV": -1.27}, "standard_errors": {}, "definitions": {"electron_barrier_eV": "The substrate's conduction edge less the Fermi level.", "hole_barrier_eV": "The Fermi level less the substrate's valence edge.", "work_of_separation_J_per_m2": "The energy to part the interface into two relaxed slabs, with the film still strained.", "shortest_distance_across_A": "The shortest distance between an atom of the substrate and one of the film.", "interface_dipole_eV": "How far joining raises the film's levels against the substrate's, from where a common vacuum level puts them."}, "search": ["the learned potential PET-MAD, with D3's dispersion, relaxed 32 placings, and has a work of separation of 0.45 J/m² for this one", "NiO ends, before relaxing and in one cell of its face, in Ni₂O₂, Ni₂O₂ at 2.1 Å", "YSe ends, before relaxing and in one cell of its face, in YSe, YSe at 2.9 Å", "the potential has no spin, and was given Mg in place of Ni"], "other_endings": [], "bonding": "shortest distance across 2.17 Å (Y–O, the film's atom first); contacts within 1.17 times their covalent radii and 0.7 Å of both atoms' shortest: Y–O 5.8 per nm² at 2.17 Å", "magnetism": ["bulk NiO is antiferromagnetic, with 1.6 µB on Ni, which came lowest from 3 collinear starts in VASP's r²SCAN before it was relaxed, by 170 meV for each magnetic atom; longer and non-collinear orders weren't tried, and the real crystal's may differ", "in our DFT code's spheres, which differ from VASP's, its magnetic atoms nearest the interface have 1.2 to 1.4 µB on Ni, against 1.6 µB on Ni at the bare face; inside the slab they have 1.6 µB on Ni", "NiO's cells are counted as magnetic ones, and its slab's moments needn't cancel", "with spins started as in the bulk, the joined cell has −1.0 µB, and its parts 0.0"], "moments_of_the_structures_atoms_bohr_magnetons": [1.56, 0.06, -1.56, -0.06, 1.58, -0.03, -1.58, 0.03, 1.56, -0.0, -1.57, -0.0, 1.57, -0.0, -1.57, 0.0, 1.57, 0.0, -1.57, 0.0, 1.57, 0.0, -1.57, 0.0, 1.56, -0.01, -1.57, -0.02, 1.55, -0.03, -1.58, -0.02, 1.22, -0.04, -1.38, 0.04, 1.56, 0.06, -1.56, -0.06, 1.58, -0.03, -1.58, 0.03, 1.56, 0.0, -1.56, 0.0, 1.57, -0.0, -1.57, 0.0, 1.57, -0.0, -1.57, -0.0, 1.57, 0.0, -1.57, 0.0, 1.56, 0.02, -1.57, 0.01, 1.57, -0.03, -1.56, -0.02, 1.22, -0.08, -1.37, 0.02, 0.0, -0.0, 0.0, 0.0, 0.0, 0.0, 0.0, -0.0, -0.03, -0.02, 0.0, -0.0, 0.0, 0.0, 0.0, 0.0, -0.0, -0.0, -0.04, -0.02], "structure": {"cell_A": [[0.0, 5.862, 0.0], [-5.873, 0.0, 0.0], [0.0, 0.0, 44.8]], "symbols": "Ni O Ni O Ni O Ni O Ni O Ni O Ni O Ni O Ni O Ni O Ni O Ni O Ni O Ni O Ni O Ni O Ni O Ni O Ni O Ni O Ni O Ni O Ni O Ni O Ni O Ni O Ni O Ni O Ni O Ni O Ni O Ni O Ni O Ni O Ni O Ni O Y Se Y Se Y Se Y Se Y Se Y Se Y Se Y Se Y Se Y Se", "substrate_atoms": 72, "positions_from_the_learned_potential_A": [[-2.94, 5.84, 6.77], [-1.47, 1.44, 6.76], [-2.94, 2.91, 6.78], [-1.47, 4.37, 6.76], [-1.47, 1.44, 8.87], [-2.94, 2.91, 8.89], [-1.47, 4.37, 8.87], [-2.94, 5.84, 8.89], [-2.94, 2.91, 10.98], [-1.47, 4.37, 10.99], [-2.94, 5.84, 10.98], [-1.47, 1.44, 10.99], [-1.47, 4.37, 13.09], [-2.94, 5.84, 13.09], [-1.47, 1.44, 13.09], [-2.94, 2.91, 13.09], [-2.94, 5.84, 15.16], [-1.47, 1.45, 15.16], [-2.94, 2.91, 15.16], [-1.47, 4.38, 15.16], [-1.47, 1.45, 17.24], [-2.94, 2.92, 17.24], [-1.47, 4.38, 17.24], [-2.94, 5.85, 17.24], [-2.94, 2.92, 19.33], [-1.47, 4.38, 19.34], [-2.94, 5.85, 19.33], [-1.47, 1.45, 19.34], [-1.47, 4.38, 21.44], [-2.93, 5.85, 21.45], [-1.47, 1.45, 21.41], [-2.93, 2.92, 21.46], [-2.93, 5.85, 23.61], [-1.46, 1.45, 23.9], [-2.93, 2.91, 23.62], [-1.46, 4.38, 23.43], [-0.0, 5.84, 6.77], [-4.41, 1.44, 6.76], [-0.0, 2.91, 6.78], [-4.41, 4.37, 6.76], [-4.41, 1.44, 8.87], [-0.0, 2.91, 8.89], [-4.41, 4.37, 8.87], [-0.0, 5.84, 8.89], [-0.0, 2.91, 10.98], [-4.41, 4.37, 10.99], [-0.0, 5.84, 10.98], [-4.41, 1.44, 10.99], [-4.4, 4.37, 13.09], [-5.87, 5.84, 13.09], [-4.4, 1.44, 13.09], [-5.87, 2.91, 13.09], [-5.87, 5.84, 15.16], [-4.4, 1.45, 15.16], [-5.87, 2.91, 15.16], [-4.4, 4.38, 15.16], [-4.4, 1.45, 17.24], [-5.87, 2.92, 17.24], [-4.4, 4.38, 17.24], [-5.87, 5.85, 17.24], [-5.87, 2.92, 19.33], [-4.4, 4.38, 19.34], [-5.87, 5.85, 19.33], [-4.4, 1.45, 19.34], [-4.4, 4.38, 21.41], [-5.87, 5.85, 21.45], [-4.4, 1.45, 21.44], [-5.87, 2.92, 21.46], [-5.87, 5.85, 23.62], [-4.4, 1.45, 23.43], [-5.87, 2.92, 23.62], [-4.4, 4.38, 23.91], [-4.39, 4.4, 37.67], [-1.45, 4.4, 38.04], [-1.45, 4.39, 35.09], [-4.38, 4.4, 34.96], [-4.38, 4.4, 32.18], [-1.45, 4.4, 32.18], [-1.45, 4.39, 29.29], [-4.39, 4.39, 29.35], [-4.39, 4.39, 26.58], [-1.46, 4.37, 26.41], [-1.45, 1.47, 37.67], [-4.39, 1.47, 38.04], [-4.38, 1.46, 35.09], [-1.45, 1.46, 34.96], [-1.45, 1.46, 32.18], [-4.38, 1.46, 32.18], [-4.38, 1.45, 29.29], [-1.45, 1.46, 29.35], [-1.46, 1.43, 26.58], [-4.4, 1.46, 26.4]], "relaxed_positions_A": [[-2.94, 5.84, 6.77], [-1.47, 1.44, 6.76], [-2.94, 2.91, 6.78], [-1.47, 4.37, 6.76], [-1.47, 1.44, 8.87], [-2.94, 2.91, 8.89], [-1.47, 4.37, 8.87], [-2.94, 5.84, 8.89], [-2.94, 2.91, 10.98], [-1.47, 4.37, 10.99], [-2.94, 5.84, 10.98], [-1.47, 1.44, 10.99], [-1.47, 4.37, 13.09], [-2.94, 5.84, 13.09], [-1.47, 1.44, 13.09], [-2.94, 2.91, 13.09], [-2.94, 5.84, 15.16], [-1.47, 1.45, 15.16], [-2.94, 2.91, 15.16], [-1.47, 4.38, 15.16], [-1.47, 1.45, 17.24], [-2.94, 2.92, 17.24], [-1.47, 4.38, 17.24], [-2.94, 5.85, 17.24], [-2.94, 2.92, 19.31], [-1.47, 4.38, 19.3], [-2.94, 5.86, 19.31], [-1.47, 1.46, 19.32], [-1.47, 4.41, 21.39], [-2.94, 5.86, 21.36], [-1.47, 1.46, 21.39], [-2.93, 2.93, 21.39], [-2.93, 5.87, 23.54], [-1.47, 1.5, 23.62], [-2.94, 2.94, 23.47], [-1.47, 4.42, 23.4], [-0.0, 5.84, 6.77], [-4.41, 1.44, 6.76], [-0.0, 2.91, 6.78], [-4.41, 4.37, 6.76], [-4.41, 1.44, 8.87], [-0.0, 2.91, 8.89], [-4.41, 4.37, 8.87], [-0.0, 5.84, 8.89], [-0.0, 2.91, 10.98], [-4.41, 4.37, 10.99], [-0.0, 5.84, 10.98], [-4.41, 1.44, 10.99], [-4.4, 4.37, 13.09], [-5.87, 5.84, 13.09], [-4.4, 1.44, 13.09], [-5.87, 2.91, 13.09], [-5.87, 5.84, 15.16], [-4.4, 1.45, 15.16], [-5.87, 2.91, 15.16], [-4.4, 4.38, 15.16], [-4.4, 1.45, 17.24], [-5.87, 2.92, 17.24], [-4.4, 4.38, 17.24], [-5.87, 5.85, 17.24], [-5.87, 2.92, 19.31], [-4.4, 4.38, 19.32], [-5.87, 5.86, 19.31], [-4.4, 1.46, 19.3], [-4.4, 4.41, 21.39], [-5.87, 5.86, 21.36], [-4.4, 1.46, 21.39], [-5.87, 2.93, 21.39], [-5.87, 5.87, 23.54], [-4.4, 1.47, 23.4], [-5.87, 2.94, 23.47], [-4.4, 4.38, 23.62], [-4.4, 4.39, 37.61], [-1.46, 4.39, 37.98], [-1.46, 4.39, 35.03], [-4.4, 4.39, 34.9], [-4.4, 4.39, 32.12], [-1.46, 4.39, 32.12], [-1.46, 4.37, 29.25], [-4.4, 4.41, 29.19], [-4.4, 4.55, 25.78], [-1.46, 4.28, 26.48], [-1.46, 1.46, 37.61], [-4.4, 1.46, 37.98], [-4.4, 1.46, 35.03], [-1.46, 1.46, 34.9], [-1.46, 1.46, 32.12], [-4.4, 1.46, 32.12], [-4.4, 1.48, 29.25], [-1.46, 1.44, 29.2], [-1.46, 1.3, 25.78], [-4.4, 1.57, 26.48]], "largest_force_eV_per_A": 0.043}, "run_times": ["structure search with the learned potential PET-MAD and D3 (92 atoms): 192 s on 16 vCPUs (AMD EPYC).", "r²SCAN+rVV10 potentials and edges of a bulk crystal in our DFT code (4 atoms): 7 s on 16 vCPUs (AMD EPYC).", "HSE06 band edges of a bulk crystal in our DFT code (4 atoms): 9 s on 16 vCPUs (AMD EPYC).", "r²SCAN+rVV10 relaxation of a slab in our DFT code, 4 runs (20 to 92 atoms): 40 to 3,868 s each on 16 vCPUs (Intel Xeon).", "r²SCAN+rVV10 single point of a slab in our DFT code, 3 runs (20 to 92 atoms): 35 to 1,169 s each on 16 vCPUs (Intel Xeon)."]}